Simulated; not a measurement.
{"series": "Reactions of Mo((CH3)3CN)2(N(CH3)2)2 in the gas: abstraction at C–H", "what_changes": "the other molecule", "about": "These values are gathered from the members' own records, and the series may have further members that aren't given here. A pair of members is compared in the methods that have both. The methods disagree on it if two put it in opposite orders, each by more than any stated margin, and it's otherwise too close to tell if one is within that margin. Signs are counted likewise. A percentage is null where the mean size is within the margin. Agreement between methods doesn't show that they're right.", "quantities": [{"quantity": "the reaction's enthalpy at 298 K, in kJ/mol", "methods_and_checks": ["Single points in def2-TZVPD in PySCF, on ωB97X-D3(BJ) structures (or in a few cases ωB97X-V's) that the learned potential OrbMol-v2 proposed, with harmonic thermal terms. Each is one reaction of free molecules in the gas, which was listed by rule, and the pair may react faster in another way. Against measurements on small molecules, ωB97M-V missed three of our five marks. Its reaction enthalpies are off by 7 kJ/mol on average (8%) in 27 cases with no transition metal, which passed, and by 20 (24%) in 14 with one, which missed. Its 16 rates of abstraction are off threefold on average, which passed. Its 12 other rates are off twentyfold, and their changes between like cases by 106%, which missed. The worst are its only two of transition metals: Ti(NMe2)4 with NH3 is ten million times too slow, for no known reason, and Fe(CO)4 with H2, which changes spin, 20,000 times too fast. Its 20 activation energies are off by 7 kJ/mol (42%), which missed. In that order CCSD(T), which lacks that Ti case, is off by 6%, 16%, elevenfold, eightfold and 21%. Four more cases have no calculated rate. Nearly all the rates are of silanes and germanes, and none is of Mo, W, Ru, Rh or Ir, nor of an exchange between centres, a silylation, an addition to an oxo or a transfer of O."], "members": [{"member": "Mo((CH3)3CN)2(N(CH3)2)2 + CH3 → Mo((CH3)3CN)2(CH3NCH2)(N(CH3)2) + CH4", "ωB97M-V": -70.8, "PW6B95-D3(BJ)": -79.7, "PBE0-D3(BJ)": -72.5, "r²SCAN-D4": -71.5}, {"member": "Mo((CH3)3CN)2(N(CH3)2)2 + CH3 → Mo(CH3C(CH2)(CH3)N)((CH3)3CN)(N(CH3)2)2 + CH4", "note": "Its own record has doubts.", "ωB97M-V": -8.6, "PW6B95-D3(BJ)": -13.5, "PBE0-D3(BJ)": -11.7, "r²SCAN-D4": -12.5}, {"member": "Mo((CH3)3CN)2(N(CH3)2)2 + H → Mo((CH3)3CN)2(CH3NCH2)(N(CH3)2) + H2", "ωB97M-V": -63.2, "PW6B95-D3(BJ)": -71.5, "PBE0-D3(BJ)": -61.3, "r²SCAN-D4": -80.4}, {"member": "Mo((CH3)3CN)2(N(CH3)2)2 + H → Mo(CH3C(CH2)(CH3)N)((CH3)3CN)(N(CH3)2)2 + H2", "note": "Its own record has doubts.", "ωB97M-V": -1.0, "PW6B95-D3(BJ)": -5.3, "PBE0-D3(BJ)": -0.6, "r²SCAN-D4": -21.3}, {"member": "Mo((CH3)3CN)2(N(CH3)2)2 + OH → Mo((CH3)3CN)2(CH3NCH2)(N(CH3)2) + H2O", "ωB97M-V": -121.7, "PW6B95-D3(BJ)": -126.9, "PBE0-D3(BJ)": -124.2, "r²SCAN-D4": -130.0}, {"member": "Mo((CH3)3CN)2(N(CH3)2)2 + OH → Mo(CH3C(CH2)(CH3)N)((CH3)3CN)(N(CH3)2)2 + H2O", "note": "Its own record has doubts.", "ωB97M-V": -59.5, "PW6B95-D3(BJ)": -60.7, "PBE0-D3(BJ)": -63.5, "r²SCAN-D4": -70.9}], "agreement": {"margin": 4.0, "all methods": {"on_each_member's_sign": {"agree": 5, "disagree": 0, "too_close_to_tell": 1}, "on_each_pair's_order": {"agree": 11, "disagree": 2, "too_close_to_tell": 2}}, "PW6B95-D3(BJ) against ωB97M-V": {"on_each_member's_sign": {"agree": 5, "disagree": 0, "too_close_to_tell": 1}, "on_each_pair's_order": {"agree": 14, "disagree": 0, "too_close_to_tell": 1}, "mean_difference": -5.47, "mean_absolute_difference_as_percent_of_the_mean_size": 10.1, "mean_absolute_difference_in_changes_between_members_as_percent_of_their_mean_size": 6.4}, "PBE0-D3(BJ) against ωB97M-V": {"on_each_member's_sign": {"agree": 5, "disagree": 0, "too_close_to_tell": 1}, "on_each_pair's_order": {"agree": 14, "disagree": 0, "too_close_to_tell": 1}, "mean_difference": -1.5, "mean_absolute_difference_as_percent_of_the_mean_size": 4.2, "mean_absolute_difference_in_changes_between_members_as_percent_of_their_mean_size": 5.1}, "r²SCAN-D4 against ωB97M-V": {"on_each_member's_sign": {"agree": 5, "disagree": 0, "too_close_to_tell": 1}, "on_each_pair's_order": {"agree": 11, "disagree": 2, "too_close_to_tell": 2}, "mean_difference": -10.3, "mean_absolute_difference_as_percent_of_the_mean_size": 19.0, "mean_absolute_difference_in_changes_between_members_as_percent_of_their_mean_size": 17.8}}}, {"quantity": "the enthalpy of the fastest path's highest saddle over the free reactants at 298 K, in kJ/mol", "methods_and_checks": ["Single points in def2-TZVPD in PySCF, on ωB97X-D3(BJ) structures (or in a few cases ωB97X-V's) that the learned potential OrbMol-v2 proposed, with harmonic thermal terms. Each is one reaction of free molecules in the gas, which was listed by rule, and the pair may react faster in another way. Against measurements on small molecules, ωB97M-V missed three of our five marks. Its reaction enthalpies are off by 7 kJ/mol on average (8%) in 27 cases with no transition metal, which passed, and by 20 (24%) in 14 with one, which missed. Its 16 rates of abstraction are off threefold on average, which passed. Its 12 other rates are off twentyfold, and their changes between like cases by 106%, which missed. The worst are its only two of transition metals: Ti(NMe2)4 with NH3 is ten million times too slow, for no known reason, and Fe(CO)4 with H2, which changes spin, 20,000 times too fast. Its 20 activation energies are off by 7 kJ/mol (42%), which missed. In that order CCSD(T), which lacks that Ti case, is off by 6%, 16%, elevenfold, eightfold and 21%. Four more cases have no calculated rate. Nearly all the rates are of silanes and germanes, and none is of Mo, W, Ru, Rh or Ir, nor of an exchange between centres, a silylation, an addition to an oxo or a transfer of O."], "members": [{"member": "Mo((CH3)3CN)2(N(CH3)2)2 + CH3 → Mo((CH3)3CN)2(CH3NCH2)(N(CH3)2) + CH4", "ωB97M-V": 30.6, "PW6B95-D3(BJ)": 17.6, "PBE0-D3(BJ)": 13.8, "r²SCAN-D4": 13.1}, {"member": "Mo((CH3)3CN)2(N(CH3)2)2 + CH3 → Mo(CH3C(CH2)(CH3)N)((CH3)3CN)(N(CH3)2)2 + CH4", "note": "Its own record has doubts.", "ωB97M-V": 47.8, "PW6B95-D3(BJ)": 38.7, "PBE0-D3(BJ)": 34.3, "r²SCAN-D4": 34.7}, {"member": "Mo((CH3)3CN)2(N(CH3)2)2 + H → Mo((CH3)3CN)2(CH3NCH2)(N(CH3)2) + H2", "ωB97M-V": 10.3, "PW6B95-D3(BJ)": -1.2, "PBE0-D3(BJ)": -4.4, "r²SCAN-D4": -21.0}, {"member": "Mo((CH3)3CN)2(N(CH3)2)2 + H → Mo(CH3C(CH2)(CH3)N)((CH3)3CN)(N(CH3)2)2 + H2", "note": "Its own record has doubts.", "ωB97M-V": 39.7, "PW6B95-D3(BJ)": 30.3, "PBE0-D3(BJ)": 26.6, "r²SCAN-D4": 8.8}, {"member": "Mo((CH3)3CN)2(N(CH3)2)2 + OH → Mo(CH3C(CH2)(CH3)N)((CH3)3CN)(N(CH3)2)2 + H2O", "note": "Its own record has doubts.", "ωB97M-V": -16.3, "PW6B95-D3(BJ)": -24.2, "PBE0-D3(BJ)": -30.6, "r²SCAN-D4": -43.6}], "agreement": {"margin": 4.0, "all methods": {"on_each_member's_sign": {"agree": 4, "disagree": 1}, "on_each_pair's_order": {"agree": 9, "disagree": 1}}, "PW6B95-D3(BJ) against ωB97M-V": {"on_each_member's_sign": {"agree": 4, "disagree": 0, "too_close_to_tell": 1}, "on_each_pair's_order": {"agree": 10, "disagree": 0}, "mean_difference": -10.2, "mean_absolute_difference_as_percent_of_the_mean_size": 35.2, "mean_absolute_difference_in_changes_between_members_as_percent_of_their_mean_size": 8.0}, "PBE0-D3(BJ) against ωB97M-V": {"on_each_member's_sign": {"agree": 4, "disagree": 1}, "on_each_pair's_order": {"agree": 10, "disagree": 0}, "mean_difference": -14.5, "mean_absolute_difference_as_percent_of_the_mean_size": 50.0, "mean_absolute_difference_in_changes_between_members_as_percent_of_their_mean_size": 5.5}, "r²SCAN-D4 against ωB97M-V": {"on_each_member's_sign": {"agree": 4, "disagree": 1}, "on_each_pair's_order": {"agree": 9, "disagree": 1}, "mean_difference": -24.0, "mean_absolute_difference_as_percent_of_the_mean_size": 83.0, "mean_absolute_difference_in_changes_between_members_as_percent_of_their_mean_size": 31.6}}}]}